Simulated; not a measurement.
{"series": "Adsorption of H2 on β-Si₃N₄(0001)", "what_changes": "how the surface is ended", "about": "These values are gathered from the members' own records, and the series may have further members that aren't given here. A pair of members is compared in the methods that have both. The methods disagree on it if two put it in opposite orders, each by more than any stated margin, and it's otherwise too close to tell if one is within that margin. Signs are counted likewise. A percentage is null where the mean size is within the margin. Agreement between methods doesn't show that they're right.", "quantities": [{"quantity": "adsorption energy, in eV", "methods_and_checks": ["Plane-wave PAW DFT, with one adsorbate in a periodic slab's cell. A learned potential proposed the poses, r²SCAN+rVV10 relaxed the best, and the other functionals took its lowest structure, which they relaxed again on metals and left as it was elsewhere, so another form may be lower in them. Each value is for the lowest structure found in which the adsorbate stays whole, counted from the clean slab and the free adsorbate, and is negative for binding. A member that reacted in every start, or in effect in its lowest structure, is missing. Reactions weren't searched for and no barrier was calculated, so a member with no remark on a lower product may be only metastable too. Members can also differ in their cell, as each one's coverage shows, and unlike surfaces in their slab's thickness and in how fully they're ended."], "members": [{"member": "β-Si₃N₄(0001) with 6.0 F and 6.0 NH per nm²", "note": "0.7 per nm²; no bond to the surface; its class is unchecked against measurements", "r²SCAN+rVV10": -0.07, "rev-vdW-DF2": -0.07, "RPBE-D3": -0.1, "HSE06-D3": -0.09, "ωB97M-V": -0.09}, {"member": "β-Si₃N₄(0001) with 6.0 NH₂ and 6.0 NH per nm²", "note": "0.7 per nm²; no bond to the surface; its class is unchecked against measurements", "r²SCAN+rVV10": -0.06, "rev-vdW-DF2": -0.07, "RPBE-D3": -0.08, "HSE06-D3": -0.08, "ωB97M-V": -0.07}, {"member": "β-Si₃N₄(0001) with 6.0 OH and 6.0 NH per nm²", "note": "0.7 per nm²; no bond to the surface; counted from a metastable form of the clean slab; its class is unchecked against measurements", "r²SCAN+rVV10": -0.07, "rev-vdW-DF2": -0.07, "RPBE-D3": -0.09, "HSE06-D3": -0.09, "ωB97M-V": -0.08}], "agreement": {"margin": 0.05, "all methods": {"on_each_member's_sign": {"agree": 3, "disagree": 0}, "on_each_pair's_order": {"agree": 0, "disagree": 0, "too_close_to_tell": 3}}, "rev-vdW-DF2 against r²SCAN+rVV10": {"on_each_member's_sign": {"agree": 3, "disagree": 0}, "on_each_pair's_order": {"agree": 0, "disagree": 0, "too_close_to_tell": 3}, "mean_difference": -0.00333, "mean_absolute_difference_as_percent_of_the_mean_size": 5.0, "mean_absolute_difference_in_changes_between_members_as_percent_of_their_mean_size": null}, "RPBE-D3 against r²SCAN+rVV10": {"on_each_member's_sign": {"agree": 3, "disagree": 0}, "on_each_pair's_order": {"agree": 0, "disagree": 0, "too_close_to_tell": 3}, "mean_difference": -0.0233, "mean_absolute_difference_as_percent_of_the_mean_size": 35.0, "mean_absolute_difference_in_changes_between_members_as_percent_of_their_mean_size": null}, "HSE06-D3 against r²SCAN+rVV10": {"on_each_member's_sign": {"agree": 3, "disagree": 0}, "on_each_pair's_order": {"agree": 0, "disagree": 0, "too_close_to_tell": 3}, "mean_difference": -0.02, "mean_absolute_difference_as_percent_of_the_mean_size": 30.0, "mean_absolute_difference_in_changes_between_members_as_percent_of_their_mean_size": null}, "ωB97M-V against r²SCAN+rVV10": {"on_each_member's_sign": {"agree": 3, "disagree": 0}, "on_each_pair's_order": {"agree": 0, "disagree": 0, "too_close_to_tell": 3}, "mean_difference": -0.0133, "mean_absolute_difference_as_percent_of_the_mean_size": 20.0, "mean_absolute_difference_in_changes_between_members_as_percent_of_their_mean_size": null}}}]}